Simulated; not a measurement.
{"formula": "K5SrNbP4", "space_group": "Cc", "property": "effective masses", "method": {"name": "r²SCAN+rVV10 without spin–orbit coupling or phonons, as the bare bands' conductivity masses, averaged over each edge's carriers at 300 K", "program": "The DFT code and BoltzTraP2 26.3.1"}, "notes": ["A carrier's mass is the harmonic mean over directions.", "The distance to the next band is the least at one k-point, among the states within 0.1 eV of the edge.", "Coordinates of k are in the reciprocal axes of the conventional cell.", "The remaining notes are on the crystal's structure and ground state.", "The gap in r²SCAN+rVV10 is typically 20 to 30% too narrow, by our tests."], "caution": "Some of these results are doubtful; see the notes after them.", "values": {"electron_mass_mₑ": 3.1, "electron_masses_by_direction_mₑ": {"along b": 2.4, "at 4° from the normal to the ab plane": 2.8, "at 4° from a": 5.1}, "electron_density_of_states_mass_mₑ": 4.1, "effective_density_of_conduction_states_at_300_K_per_cm3": 2.1e+20, "conduction_bottom_at": "zone-boundary point k = (0, 1, 0)", "distance_to_the_next_conduction_band_eV": 0.2, "hole_mass_mₑ": 9.0, "hole_masses_by_direction_mₑ": {"at 12° from c": 7.2, "along b": 9.5, "at 12° from the normal to the bc plane": 11}, "hole_density_of_states_mass_mₑ": 9.1, "effective_density_of_valence_states_at_300_K_per_cm3": 6.9e+20, "valence_top_at": "near k = (0.13, 0, 0.48)", "distance_to_the_next_valence_band_eV": 0.0}, "structure": {"cell": {"a": 10.024, "b": 17.544, "c": 7.701, "beta": 92.95}, "sites": [["K", "4a", 0, 0.0293, 0], ["K", "4a", 0.0071, 0.3617, 0.3181], ["K", "4a", 0.2286, 0.4294, 0.7771], ["K", "4a", 0.2914, 0.0687, 0.3407], ["K", "4a", 0.2961, 0.2651, 0.4975], ["Sr", "4a", 0.2036, 0.2354, 0.0051], ["Nb", "4a", 0.004, 0.1689, 0.6059], ["P", "4a", 0.0158, 0.1731, 0.2949], ["P", "4a", 0.198, 0.106, 0.7321], ["P", "4a", 0.2998, 0.3933, 0.1792], ["P", "4a", 0.4985, 0.2016, 0.2129]], "relaxed_in": "r²SCAN+rVV10", "starting_structure": "a guess, made by putting other elements into another crystal's structure, and relaxing or resizing it with learned potentials"}, "ground_state": {"method": "r²SCAN+rVV10", "program": "dft", "energy_above_hull_meV_per_atom": 0, "magnetic_order": "none"}, "notes_on_the_results": {"on_the_method": {"known_error": "We have no test on bands as narrow as its electrons' and holes', whose masses depend strongly on the functional, and whose real carriers often hop as small polarons."}}, "run_times": {"this_property": ["r²SCAN+rVV10 single point with band energies, 5 runs (22 atoms, 16 k-points): from 12 s (bands at 27 k-points) to 74 s (bands at 199 k-points) on 16 vCPUs, summing to 4.5 min.", "r²SCAN+rVV10 single point with band energies (22 atoms, 16 k-points, bands at 2 k-points): 10 s on 4 vCPUs (AMD EPYC).", "BoltzTraP2, band interpolation and Boltzmann transport (22 atoms, 10 bands, 336 irreducible k-points): 4 s on 4 vCPUs (AMD EPYC).", "Together these used 73 vCPU-minutes."]}}